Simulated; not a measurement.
{"material": "Pm-3m CoGa(111) on P-6m2 InSe(0001)", "family": "metals on semiconductors and insulators", "design": {"substrate": "InSe P-6m2", "film": "CoGa", "fit": 1}, "method": "One abrupt interface between two stoichiometric slabs in vacuum, at 0 K, with the film strained to the substrate. Indices are on the axes of each space group's standard setting. Each crystal was relaxed beforehand in r²SCAN+rVV10 in VASP. The learned potential PET-MAD ranked its faces and endings, and with D3 chose the arrangement, and but for magnetic metals and some other magnets set the film's thinning and inner displacements and each slab's far face, which DFT holds as they are. r²SCAN+rVV10 in our DFT code (PAW, 480 eV, dipole correction) relaxed up to 6 Å on each side of the interface, and the same atoms of each slab alone, for up to three pairs of endings. The values are those of the pair with the highest work of separation less the cost of its two cuts, which is the potential's less what the bare slabs gain in DFT. Band edges are those of the unstrained bulk crystals in HSE06, plus any spin–orbit shift from r²SCAN in VASP, lined up by the atoms' potentials in each slab's middle, and followed to the interface along any field there.", "check_against_measurements": {"summary": "The barriers were compared with published measurements on 249 pairs, whatever face was measured and with a pair's two barriers related by its measured gap, and were 0.45 eV off for electrons and 0.53 for holes (root mean square), with the largest misses on wide gaps. Their differences between two substrates under one metal beat predicting none, though for electrons only narrowly without the gaps of over 5 eV, but those between two metals on one substrate didn't: they were 0.44 eV off against 0.38, though 70% of those measured at 0.2 eV or more had the right sign. The works were compared with those of 62 pairs, mostly from liquid drops on ceramics or glass and then raised by 28% (the median by which the solid metals' calculated surface energies exceed their liquids' measured surface tensions), and were 0.76 J/m² too high on average, most of all on nitrides, SiC and diamond, and their differences were worse than predicting none (1.04 against 0.54 J/m²). The dipole is unchecked. Where two metals' barriers were calculated to differ by 0.65 eV or more, the measured difference was typically a third of that, so a ranking of metals is the calculation's, and may not hold in real contacts. The 25 electron barriers that were calculated at 0.6 eV or less, with 1.5 eV or more for holes, were 0.5 eV too low on average. About a fifth of the library was added after this comparison: most of its magnets, ordered alloys and semimetals, every crystal of over 24 atoms, and those with Pr, Nd or a noble gas. Eleven electron barriers with those metals, seven of them Cr's, were then 0.77 eV off, or 0.43 without Cr on BN, which was 2.2 eV too low. Three more were stopped unfinished.", "properties": {"electron barrier": {"bar": "missed, with an error in a change of substrate of 0.63 eV, against a bar of 0.40 and 1.31 for predicting no change", "least_change_taken_as_resolved": "0.65 eV"}, "hole barrier": {"bar": "missed, with an error in a change of substrate of 0.80 eV, against a bar of 0.40 and 1.71 for predicting no change", "least_change_taken_as_resolved": "0.8 eV"}}, "failed": {"a barrier's change between two metals on one substrate": "an error of 0.44 eV, against a bar of 0.40 and 0.38 for predicting no change", "work of separation": "an error in a change of 1.04 J/m², against a bar of 0.45 and 0.54 for predicting no change"}}, "known_limit": "Against measurements of liquid metals on crystals with a gap, this method's works of separation did worse than predicting no change. They are those of ideal, clean faces, and can be many times the measured ones, above all on diamond, SiC and nitrides.", "warnings": ["CoGa is taken to have no magnetic order, and so has no spin here, whether or not r²SCAN would give it a moment.", "Nothing tests how far the two crystals would react in time, or whether this interface could be grown. Other faces, endings or oxygen contents can give very different values."], "caution": "Some of these results are doubtful; see the notes after them.", "substrate": {"formula": "InSe", "space_group": "P-6m2", "lattice_lengths_A": [4.026, 4.026, 16.891], "face": "(0001)", "cells_in_the_ending": 1, "outer_planes_before_relaxing": "Se, In at 1.3 Å", "on_the_relaxed_bare_face": "each element's outermost atom lies at a depth of 0.0 Å for Se and 1.3 Å for In", "hse06_gap_eV": 1.1, "r2scan_rvv10_gap_without_spin_orbit_coupling_eV": 0.79, "spin_orbit_coupling_included": true, "bare_ionisation_energy_eV": 5.66, "bare_electron_affinity_eV": 4.56}, "film": {"formula": "CoGa", "space_group": "Pm-3m", "lattice_lengths_A": [2.836, 2.836, 2.836], "face": "(111)", "cells_in_the_ending": 1, "outer_planes_before_relaxing": "Co, Ga at 0.8 Å, Co at 1.6 Å, Ga at 2.5 Å", "on_the_relaxed_bare_face": "each element's outermost atom lies at a depth of 0.0 Å for Co and 0.5 Å for Ga", "note": "The lattice lengths are the unstrained crystal's, and the bare levels the strained film's.", "bare_work_function_eV": 4.53}, "fit": "1 cell of CoGa(111) on 1 of InSe(0001), with [1-10] along [11-20], in 14.0 Å² and 32 atoms; the film is strained by +0.4% and +0.4% in the plane and +0.0% along its normal", "values": {"electron_barrier_eV": 0.03, "hole_barrier_eV": 1.07, "work_of_separation_J_per_m2": 1.4, "shortest_distance_across_A": 2.25, "interface_dipole_eV": -0.06}, "standard_errors": {"electron_barrier_eV": 0.2, "hole_barrier_eV": 0.2, "interface_dipole_eV": 0.2}, "definitions": {"electron_barrier_eV": "The substrate's conduction edge less the Fermi level.", "hole_barrier_eV": "The Fermi level less the substrate's valence edge.", "work_of_separation_J_per_m2": "The energy to part the interface into two relaxed slabs, with the film still strained.", "shortest_distance_across_A": "The shortest distance between an atom of the substrate and one of the film.", "interface_dipole_eV": "How far joining raises the film's levels against the substrate's, from where a common vacuum level puts them.", "standard_errors": "Rough allowances for tied endings, a field in a slab, charge in r²SCAN's bands or a semimetal's gap on the k-mesh. They aren't statistical, and leave out the method's own error."}, "search": ["the learned potential PET-MAD, with D3's dispersion, relaxed 32 placings of 2 pairs of endings, and has a work of separation of 1.55 J/m² for this one", "InSe ends, before relaxing and in one cell of its face, in Se, In at 1.3 Å", "CoGa ends, before relaxing and in one cell of its face, in Co, Ga at 0.8 Å, Co at 1.6 Å, Ga at 2.5 Å"], "other_endings": ["in the same DFT with CoGa ending in Ga, Co at 0.8 Å, Ga at 1.6 Å, Co at 2.5 Å, which ranks 0.88 J/m² behind: electron barrier 0.61 eV, hole barrier 0.49 eV, dipole −0.20 eV and work of separation 0.51 J/m², with a bare work function of 4.97 eV for CoGa and Ga–Se nearest across (its joined cell's furthest atom, of In, moved 1.90 Å; less sure, for a rearranged joined cell)"], "bonding": "shortest distance across 2.25 Å (Co–Se, the film's atom first); contacts within 1.17 times their covalent radii and 0.7 Å of both atoms' shortest: Co–Se 7.1 per nm² at 2.25 Å", "structure": {"cell_A": [[4.026, 0.0, 0.0], [-2.013, 3.487, 0.0], [0.0, 0.0, 60.48]], "symbols": "Se In In Se Se In In Se Se In In Se Se In In Se Ga Co Ga Co Ga Co Ga Co Ga Co Ga Co Ga Co Ga Co", "substrate_atoms": 16, "positions_from_the_learned_potential_A": [[0.0, 0.01, 7.74], [0.0, 2.33, 9.01], [0.0, 2.32, 11.8], [0.0, 0.0, 13.07], [2.01, 1.16, 16.19], [0.0, 0.0, 17.46], [0.0, 0.0, 20.25], [2.01, 1.16, 21.52], [0.0, 0.0, 24.64], [0.0, 2.32, 25.91], [0.0, 2.32, 28.69], [0.0, 0.0, 29.96], [2.01, 1.16, 33.08], [4.02, 0.0, 34.34], [-1.95, 3.46, 37.14], [2.07, 1.14, 38.47], [2.08, 1.13, 52.74], [-1.95, 3.46, 51.88], [0.06, 2.3, 51.23], [2.08, 1.13, 50.26], [-1.95, 3.46, 49.5], [0.06, 2.3, 48.68], [2.08, 1.14, 47.86], [-1.95, 3.46, 47.06], [0.07, 2.3, 46.24], [2.08, 1.13, 45.45], [-1.95, 3.46, 44.6], [0.06, 2.3, 43.84], [2.08, 1.14, 43.03], [-1.95, 3.46, 42.18], [0.06, 2.3, 41.2], [2.07, 1.13, 40.73]], "relaxed_positions_A": [[0.0, 0.01, 7.74], [0.0, 2.33, 9.01], [0.0, 2.32, 11.8], [0.0, 0.0, 13.07], [2.01, 1.16, 16.19], [0.0, 0.0, 17.46], [0.0, 0.0, 20.25], [2.01, 1.16, 21.52], [0.0, 0.0, 24.64], [0.0, 2.32, 25.91], [0.0, 2.32, 28.69], [0.0, 0.0, 29.96], [2.01, 1.16, 33.08], [4.03, 0.0, 34.34], [-1.96, 3.46, 37.15], [2.07, 1.14, 38.47], [2.08, 1.13, 52.77], [-1.95, 3.46, 51.91], [0.06, 2.3, 51.26], [2.07, 1.13, 50.29], [-1.95, 3.46, 49.53], [0.06, 2.3, 48.71], [2.08, 1.13, 47.89], [-1.95, 3.46, 47.09], [0.06, 2.3, 46.27], [2.08, 1.13, 45.47], [-1.95, 3.46, 44.62], [0.06, 2.3, 43.85], [2.07, 1.14, 43.03], [-1.96, 3.46, 42.2], [0.05, 2.3, 41.2], [2.06, 1.14, 40.73]], "largest_force_eV_per_A": 0.016}, "notes_on_the_results": {"warnings": ["The Fermi level has reached r²SCAN's own conduction band, whose carriers hold it back, so the barriers are less sure. The edges are read just behind the relaxed atoms."]}, "run_times": ["structure search with the learned potential PET-MAD and D3 (32 atoms): 107 s on 16 vCPUs (AMD EPYC).", "r²SCAN+rVV10 potentials and edges of a bulk crystal in our DFT code (8 atoms): 7 s on 16 vCPUs (AMD EPYC).", "HSE06 band edges of a bulk crystal in our DFT code (8 atoms): 10 s on 16 vCPUs (AMD EPYC).", "r²SCAN+rVV10 relaxation of a slab in our DFT code, 6 runs (16 to 32 atoms): 28 to 729 s each on 16 vCPUs (Intel Xeon).", "r²SCAN+rVV10 single point of a slab in our DFT code, 5 runs (16 to 32 atoms): 30 to 143 s each on 16 vCPUs (Intel Xeon)."]}